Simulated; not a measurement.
{"series": "Selective deposition: MoOCl₄ [tetrachlorooxomolybdenum] on a layer of aniline on each surface", "what_changes": "the surface", "about": "These values are gathered from the members' own records, and the series may have further members that aren't given here. A pair of members is compared in the methods that have both. The methods disagree on it if two put it in opposite orders, each by more than any stated margin, and it's otherwise too close to tell if one is within that margin. Signs are counted likewise. A percentage is null where the mean size is within the margin. Agreement between methods doesn't show that they're right.", "quantities": [{"quantity": "the whole precursor's adsorption energy on the full layer, in eV", "methods_and_checks": ["Plane-wave PAW DFT on slabs in the DFT code. Learned potentials proposed the structures, r²SCAN+rVV10 converged them, and any other method is a single point on those. Energies have no zero-point terms. Each member has the fastest of its searched reactions, by transition-state theory at 250 °C and 10 Pa, so the sort can change along the series. A product can fall back until its by-product leaves, or until a further step uses it up, which is assumed to take a second. An H atom that splits off an arriving molecule on a metal is assumed not to return. The layer is one packing in a small periodic cell, on an ideal slab, and a missing molecule repeats in every cell. A real layer has a range of gaps, and boundaries and dirt, and can spread aside to make room. A co-reactant can also change it, as by hydrolysing a silane's remaining ligands. So these numbers don't say whether a real film grows. No barrier in a layer has been checked against a measurement. Forty cases on layers were searched again, from another seed and with twice the effort. In r²SCAN+rVV10, 76 bound states moved by 0.06 eV on average (5% of the binding), and three were lower by 0.2 to 0.9 eV. 126 reactions' tops moved by 0.15 eV (13% of their mean distance from the gas's level): 12 were lower by 0.2 to 1.3 eV, and 14 higher by 0.2 to 1.0. So the fastest rate at 250 °C moved over a hundredfold on 17 of 75 faces. Both searches share their potentials and their rules for sites, and can miss the same path. These are calculated steps on ideal slabs, and no forecast of whether or where a film grows, even where the methods agree. A rule that we built on such steps called 22 of 50 published cases of selective deposition rightly (44%), where always saying “no selectivity” gets 25."], "members": [{"member": "amorphous Al₂O₃ with 7.2 OH per nm²", "note": "It's held by a transfer of charge, with no bond, and so this depends on its coverage.", "r²SCAN+rVV10": -0.77, "rev-vdW-DF2": -0.67, "optB88-vdW": -0.89, "HSE06-D3(BJ)": -0.74}, {"member": "bare Mo(110)", "note": "It's held by a transfer of charge, with no bond, and so this depends on its coverage.", "r²SCAN+rVV10": -2.67, "rev-vdW-DF2": -2.23, "optB88-vdW": -2.47}, {"member": "bare TiN(100)", "note": "It's held by a transfer of charge, with no bond, and so this depends on its coverage.", "r²SCAN+rVV10": -1.44, "rev-vdW-DF2": -1.13, "optB88-vdW": -1.37}, {"member": "bare W(110)", "r²SCAN+rVV10": -3.51, "rev-vdW-DF2": -2.8, "optB88-vdW": -3.03}], "agreement": {"margin": 0.1, "all methods": {"on_each_member's_sign": {"agree": 4, "disagree": 0}, "on_each_pair's_order": {"agree": 6, "disagree": 0}}, "rev-vdW-DF2 against r²SCAN+rVV10": {"on_each_member's_sign": {"agree": 4, "disagree": 0}, "on_each_pair's_order": {"agree": 6, "disagree": 0}, "mean_difference": 0.39, "mean_absolute_difference_as_percent_of_the_mean_size": 18.6, "mean_absolute_difference_in_changes_between_members_as_percent_of_their_mean_size": 20.7}, "optB88-vdW against r²SCAN+rVV10": {"on_each_member's_sign": {"agree": 4, "disagree": 0}, "on_each_pair's_order": {"agree": 6, "disagree": 0}, "mean_difference": 0.157, "mean_absolute_difference_as_percent_of_the_mean_size": 10.4, "mean_absolute_difference_in_changes_between_members_as_percent_of_their_mean_size": 20.4}}}, {"quantity": "the energy of the fastest reaction's top on the full layer, from the reactants, in eV", "methods_and_checks": ["Plane-wave PAW DFT on slabs in the DFT code. Learned potentials proposed the structures, r²SCAN+rVV10 converged them, and any other method is a single point on those. Energies have no zero-point terms. Each member has the fastest of its searched reactions, by transition-state theory at 250 °C and 10 Pa, so the sort can change along the series. A product can fall back until its by-product leaves, or until a further step uses it up, which is assumed to take a second. An H atom that splits off an arriving molecule on a metal is assumed not to return. The layer is one packing in a small periodic cell, on an ideal slab, and a missing molecule repeats in every cell. A real layer has a range of gaps, and boundaries and dirt, and can spread aside to make room. A co-reactant can also change it, as by hydrolysing a silane's remaining ligands. So these numbers don't say whether a real film grows. No barrier in a layer has been checked against a measurement. Forty cases on layers were searched again, from another seed and with twice the effort. In r²SCAN+rVV10, 76 bound states moved by 0.06 eV on average (5% of the binding), and three were lower by 0.2 to 0.9 eV. 126 reactions' tops moved by 0.15 eV (13% of their mean distance from the gas's level): 12 were lower by 0.2 to 1.3 eV, and 14 higher by 0.2 to 1.0. So the fastest rate at 250 °C moved over a hundredfold on 17 of 75 faces. Both searches share their potentials and their rules for sites, and can miss the same path. These are calculated steps on ideal slabs, and no forecast of whether or where a film grows, even where the methods agree. A rule that we built on such steps called 22 of 50 published cases of selective deposition rightly (44%), where always saying “no selectivity” gets 25."], "members": [{"member": "amorphous Al₂O₃ with 7.2 OH per nm²", "note": "O–H* + MoOCl₄ → O–MoOCl₃* + HCl. Its top is a constrained structure, and no saddle. Somewhere on its path other bonds changed too, or an inhibitor was pushed up.", "r²SCAN+rVV10": 2.46, "rev-vdW-DF2": 2.77, "optB88-vdW": 2.49, "HSE06-D3(BJ)": 2.21}, {"member": "bare Mo(110)", "note": "MoOCl₄ → MoCl₄* + O*. Its top is a constrained structure, and no saddle.", "r²SCAN+rVV10": -1.28, "rev-vdW-DF2": -0.56, "optB88-vdW": -0.78}, {"member": "bare TiN(100)", "note": "[C₆H₆N]* + MoOCl₄ → Cl* + [C₆H₆N]MoOCl₃, where the inhibitor's group is in square brackets. Its top is a constrained structure, and no saddle. Somewhere on its path other bonds changed too, or an inhibitor was pushed up.", "r²SCAN+rVV10": -0.48, "rev-vdW-DF2": 0.05, "optB88-vdW": -0.33}, {"member": "bare W(110)", "note": "[C₆H₅N]H* + MoOCl₄ → [C₆H₅N]MoCl₄(OH)*, where the inhibitor's group is in square brackets. ", "rev-vdW-DF2": -1.82, "optB88-vdW": -2.01}]}, {"quantity": "the whole precursor's adsorption energy on the layer with one molecule missing, in eV", "methods_and_checks": ["Plane-wave PAW DFT on slabs in the DFT code. Learned potentials proposed the structures, r²SCAN+rVV10 converged them, and any other method is a single point on those. Energies have no zero-point terms. Each member has the fastest of its searched reactions, by transition-state theory at 250 °C and 10 Pa, so the sort can change along the series. A product can fall back until its by-product leaves, or until a further step uses it up, which is assumed to take a second. An H atom that splits off an arriving molecule on a metal is assumed not to return. The layer is one packing in a small periodic cell, on an ideal slab, and a missing molecule repeats in every cell. A real layer has a range of gaps, and boundaries and dirt, and can spread aside to make room. A co-reactant can also change it, as by hydrolysing a silane's remaining ligands. So these numbers don't say whether a real film grows. No barrier in a layer has been checked against a measurement. Forty cases on layers were searched again, from another seed and with twice the effort. In r²SCAN+rVV10, 76 bound states moved by 0.06 eV on average (5% of the binding), and three were lower by 0.2 to 0.9 eV. 126 reactions' tops moved by 0.15 eV (13% of their mean distance from the gas's level): 12 were lower by 0.2 to 1.3 eV, and 14 higher by 0.2 to 1.0. So the fastest rate at 250 °C moved over a hundredfold on 17 of 75 faces. Both searches share their potentials and their rules for sites, and can miss the same path. These are calculated steps on ideal slabs, and no forecast of whether or where a film grows, even where the methods agree. A rule that we built on such steps called 22 of 50 published cases of selective deposition rightly (44%), where always saying “no selectivity” gets 25."], "members": [{"member": "amorphous Al₂O₃ with 7.2 OH per nm²", "r²SCAN+rVV10": -1.25, "rev-vdW-DF2": -0.92, "optB88-vdW": -1.27, "HSE06-D3(BJ)": -1.44}, {"member": "bare Mo(110)", "r²SCAN+rVV10": -6.16, "rev-vdW-DF2": -5.55, "optB88-vdW": -5.56}, {"member": "bare TiN(100)", "r²SCAN+rVV10": -4.21, "rev-vdW-DF2": -3.58, "optB88-vdW": -3.89}, {"member": "bare W(110)", "r²SCAN+rVV10": -6.29, "rev-vdW-DF2": -5.51, "optB88-vdW": -5.51}], "agreement": {"margin": 0.1, "all methods": {"on_each_member's_sign": {"agree": 4, "disagree": 0}, "on_each_pair's_order": {"agree": 5, "disagree": 0, "too_close_to_tell": 1}}, "rev-vdW-DF2 against r²SCAN+rVV10": {"on_each_member's_sign": {"agree": 4, "disagree": 0}, "on_each_pair's_order": {"agree": 5, "disagree": 0, "too_close_to_tell": 1}, "mean_difference": 0.588, "mean_absolute_difference_as_percent_of_the_mean_size": 13.1, "mean_absolute_difference_in_changes_between_members_as_percent_of_their_mean_size": 8.0}, "optB88-vdW against r²SCAN+rVV10": {"on_each_member's_sign": {"agree": 4, "disagree": 0}, "on_each_pair's_order": {"agree": 5, "disagree": 0, "too_close_to_tell": 1}, "mean_difference": 0.42, "mean_absolute_difference_as_percent_of_the_mean_size": 9.6, "mean_absolute_difference_in_changes_between_members_as_percent_of_their_mean_size": 15.7}}}, {"quantity": "the energy of the fastest reaction's top on the layer with one molecule missing, from the reactants, in eV", "methods_and_checks": ["Plane-wave PAW DFT on slabs in the DFT code. Learned potentials proposed the structures, r²SCAN+rVV10 converged them, and any other method is a single point on those. Energies have no zero-point terms. Each member has the fastest of its searched reactions, by transition-state theory at 250 °C and 10 Pa, so the sort can change along the series. A product can fall back until its by-product leaves, or until a further step uses it up, which is assumed to take a second. An H atom that splits off an arriving molecule on a metal is assumed not to return. The layer is one packing in a small periodic cell, on an ideal slab, and a missing molecule repeats in every cell. A real layer has a range of gaps, and boundaries and dirt, and can spread aside to make room. A co-reactant can also change it, as by hydrolysing a silane's remaining ligands. So these numbers don't say whether a real film grows. No barrier in a layer has been checked against a measurement. Forty cases on layers were searched again, from another seed and with twice the effort. In r²SCAN+rVV10, 76 bound states moved by 0.06 eV on average (5% of the binding), and three were lower by 0.2 to 0.9 eV. 126 reactions' tops moved by 0.15 eV (13% of their mean distance from the gas's level): 12 were lower by 0.2 to 1.3 eV, and 14 higher by 0.2 to 1.0. So the fastest rate at 250 °C moved over a hundredfold on 17 of 75 faces. Both searches share their potentials and their rules for sites, and can miss the same path. These are calculated steps on ideal slabs, and no forecast of whether or where a film grows, even where the methods agree. A rule that we built on such steps called 22 of 50 published cases of selective deposition rightly (44%), where always saying “no selectivity” gets 25."], "members": [{"member": "amorphous Al₂O₃ with 7.2 OH per nm²", "note": "[C₆H₆N]* + MoOCl₄ → Cl* + [C₆H₆N]MoOCl₃, where the inhibitor's group is in square brackets. Its top is a constrained structure, and no saddle. Somewhere on its path other bonds changed too, or an inhibitor was pushed up.", "r²SCAN+rVV10": -0.5, "rev-vdW-DF2": -0.06, "optB88-vdW": -0.43, "HSE06-D3(BJ)": -0.77}, {"member": "bare Mo(110)", "note": "MoOCl₄ → its products* (Mo–O parted). It's taken to have no barrier, which DFT didn't test."}, {"member": "bare TiN(100)", "note": "MoOCl₄ → MoOCl₃* + Cl*.", "r²SCAN+rVV10": -3.66, "rev-vdW-DF2": -2.83, "optB88-vdW": -3.22}, {"member": "bare W(110)", "note": "MoOCl₄ → MoOCl₃* + Cl*. Its top is a constrained structure, and no saddle.", "r²SCAN+rVV10": -5.71, "rev-vdW-DF2": -5.02, "optB88-vdW": -5.02}], "agreement": {"margin": 0.1, "all methods": {"on_each_member's_sign": {"agree": 2, "disagree": 0, "too_close_to_tell": 1}, "on_each_pair's_order": {"agree": 3, "disagree": 0}}, "rev-vdW-DF2 against r²SCAN+rVV10": {"on_each_member's_sign": {"agree": 2, "disagree": 0, "too_close_to_tell": 1}, "on_each_pair's_order": {"agree": 3, "disagree": 0}, "mean_difference": 0.653, "mean_absolute_difference_as_percent_of_the_mean_size": 19.9, "mean_absolute_difference_in_changes_between_members_as_percent_of_their_mean_size": 7.5}, "optB88-vdW against r²SCAN+rVV10": {"on_each_member's_sign": {"agree": 3, "disagree": 0}, "on_each_pair's_order": {"agree": 3, "disagree": 0}, "mean_difference": 0.4, "mean_absolute_difference_as_percent_of_the_mean_size": 12.2, "mean_absolute_difference_in_changes_between_members_as_percent_of_their_mean_size": 11.9}}}]}